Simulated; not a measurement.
{"formula": "K3TaTe3S", "space_group": "R3m", "property": "effective masses", "method": {"name": "r²SCAN+rVV10 without spin–orbit coupling or phonons, as the bare bands' conductivity masses, averaged over each edge's carriers at 300 K", "program": "The DFT code and BoltzTraP2 26.3.1", "known_error": "In our tests against HSE06 with spin–orbit coupling, r²SCAN's mean masses were 8% off for the electrons of 12 semiconductors and 13% off for the holes of nine, which were mostly too light."}, "notes": ["A carrier's mass is the harmonic mean over directions.", "The distance to the next band is the least at one k-point, among the states within 0.1 eV of the edge.", "Spin–orbit coupling on its heavy atoms can change the masses markedly.", "Coordinates of k are in the reciprocal axes of the conventional cell.", "The remaining notes are on the crystal's structure and ground state.", "The gap in r²SCAN+rVV10 is typically 20 to 30% too narrow, by our tests."], "values": {"electron_mass_mₑ": 1.2, "electron_masses_by_direction_mₑ": {"in the ab plane": 0.94, "along c": 2.7}, "electron_density_of_states_mass_mₑ": 2.2, "effective_density_of_conduction_states_at_300_K_per_cm3": 8.3e+19, "conduction_bottom_at": "zone-boundary point k = (0, 1, 0.5)", "distance_to_the_next_conduction_band_eV": 0.0, "hole_mass_mₑ": 0.7, "hole_masses_by_direction_mₑ": {"in the ab plane": 0.54, "along c": 1.7}, "hole_density_of_states_mass_mₑ": 0.76, "effective_density_of_valence_states_at_300_K_per_cm3": 1.7e+19, "valence_top_at": "zone-boundary point k = (0, 1, 0.5)", "distance_to_the_next_valence_band_eV": 0.4}, "structure": {"cell": {"a": 11.903, "c": 7.037}, "sites": [["K", "9b", 0.1499, 0.8501, 0], ["Ta", "3a", 0, 0, 0.6231], ["Te", "9b", 0.1216, 0.8784, 0.5058], ["S", "3a", 0, 0, 0.9401]], "relaxed_in": "r²SCAN+rVV10", "starting_structure": "a guess, made by putting other elements into another crystal's structure, and relaxing or resizing it with learned potentials"}, "ground_state": {"method": "r²SCAN+rVV10", "program": "dft", "energy_above_hull_meV_per_atom": 18, "magnetic_order": "none"}, "notes_on_the_results": {"notes": ["Two bands meet at the conduction bottom, to within 5 meV."]}, "run_times": {"this_property": ["r²SCAN+rVV10 single point with band energies, 2 runs (8 atoms, 32 k-points): 22 s (bands at 38 k-points) and 27 s (bands at 32 k-points) on 4 vCPUs (Intel Xeon).", "r²SCAN+rVV10 single point with band energies, 4 runs (8 atoms, 32 k-points): from 12 s (bands at 320 k-points) to 32 s (bands at 162 k-points) on 16 vCPUs, summing to 95 s.", "BoltzTraP2, band interpolation and Boltzmann transport (8 atoms, 5 bands, 338 irreducible k-points): 13 s on 4 vCPUs (Intel Xeon).", "Together these used 29 vCPU-minutes."]}}